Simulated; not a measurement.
{"property": "local vibrational modes of a defect", "host": "monoclinic ZrO₂", "formula": "ZrO2", "defect": "C on a site of O paired with Mg on a site of Zr", "symbol": "C_O–Mg_Zr", "charge": "+2", "space_group_of_the_host": "P2_1/c", "series": ["Local modes of C on a site of O paired with another defect, in monoclinic ZrO₂", "Local modes of C_O–Mg_Zr in monoclinic ZrO₂, by charge", "Local modes of C_O–Mg_Zr(+2) across hosts"], "method": "Every value is calculated by DFT, and not measured, in the plane-wave PAW program VASP 6.6.1, and is in the meta-GGA r²SCAN unless it's under another method's name. The cell has 72 sites, on the lattice of r²SCAN in our DFT code, with one mean-value k-point, a cutoff of 500 eV and the PAW files C_GW_new, Mg, O_GW_new and Zr_sv_GW. Its charge has a uniform background, and its forces no correction for that. Each run began with a rough one in PBEsol, from neutral atoms, whose mismatch in charge can set off a BRMIX warning there. The form and spin that it starts from were the lowest at this charge in HSE06, in a search of many sites, shapes and spins in our DFT code, on an earlier build, in which this charge is stable for some Fermi levels. That leaves out states whose carrier spreads into the host's bands. Such a search misses a lower form in about 4% of cases. r²SCAN relaxed that start, and moved the light atom (C#1) by ±0.02 Å along three axes. The other force constants began as the perfect supercell's in r²SCAN, with guessed springs for new bonds. Those that a local mode needs were then calculated, by further moves along it, until at least 95% of it lay along calculated moves. That analysis is by our own code. To compare methods, the screened hybrid HSE06 and the GGAs PBEsol and RPBE were each set to relax the defect in that cell, and to move it there along the highest of those modes, up to three (only the highest of a degenerate set), allowing for a small change in their shape. All keep that one lattice. Each method's own would change its values. There is no dispersion term, spin–orbit coupling, temperature or zero-point expansion of the lattice.", "lab_check": "For modes of heavier atoms, r²SCAN passed a check against 45 measured lines in semiconductors, with none in an oxide. It found no mode for one. Its harmonic values of the rest were 2.0% off on average and 9% at worst, and its changes between defects in one host were 8% off, with the right sign in 269 of the 270 that were over 3%. HSE06 was about 2% off, and PBEsol and RPBE 3 to 4% too low. Over both H and heavier atoms, 45 isotope shifts were 4.6% off. Most of the measured lines were read in abstracts, reviews and tables, and no mode in a gap of the host's bands was among them.", "known_error": "In 95 defects in oxides, nitrides and other crystals with wide gaps, a cell of about twice this size changed local modes by 0.5% on average and 2.6% at most, but for one that relaxed otherwise. A 2×2×2 k-mesh changed those of about 120 defects by 0.2% on average and 3% at most. Harder PAW files at 950 eV changed 115 defects' modes by 0.5% on average and 7% at most. Moving every atom changed three defects' by at most 0.2%. A mode near a band's edge can count as local in one cell and not in another, and one can be missed if it's weakly localised, above all in a gap, or if it lies mostly on a displaced neighbour. Under 1,000 cm⁻¹ HSE06's values, which come from its forces, are now and then rough. ", "definitions": "A local mode here lies outside the perfect crystal's phonon bands (over 1% above their top, or in a gap and 2.5% clear of them), and has at least 30% of its kinetic energy on the light atoms and their neighbours. The defect's other atoms may have modes of their own, which are given apart, and only where they were calculated and lie over 2% above the bands. The point group is that of the atoms within about 3 Å of the defect, to 0.05 Å. Modes that it makes degenerate are given as one, at their mean, since the cell's shape and its k-points can split them, and can lower the point group too. Wavenumbers are harmonic unless they're called anharmonic, and are for each element's commonest isotope. Whether a mode shows in infrared absorption or Raman scattering isn't calculated. A light atom's force constants and own wavenumbers are with every other atom held, along its three principal axes, and aren't lines of a spectrum. Its quartiles are those of the wavenumbers among which its kinetic energy along that axis is shared once all atoms move. Inside the host's bands these are rough, since they rest mostly on the perfect crystal's force constants, and are no sharp lines. A small v is a vacancy.", "structure_in_r²SCAN": {"shape": "One C lies between the sites, with 2 O at 1.30 to 1.34 Å, 1 Mg at 2.34 Å and 2 Zr at 2.43 to 2.65 Å. One Mg lies 0.55 Å from a 7-fold site of Zr, with 6 O at 1.98 to 2.34 Å and 1 C at 2.34 Å. A 3-fold site of O is empty, 1.20 Å from the C and 2.51 Å from the Mg. Those two atoms are 2.34 Å apart.", "point_group": "C1", "atoms_Å": {"C#1": "0.000 0.000 0.000", "O#2": "-0.155 1.273 0.225", "O#3": "0.613 -0.157 -1.177", "Mg#4": "2.102 1.011 0.207", "Zr#5": "-1.459 -1.858 0.574", "Zr#6": "-1.003 1.252 -2.113"}, "largest_force_left_eV/Å": 0.009}, "electrons_in_r²SCAN": {"net_spin_μB": 0, "least_gap_within_one_spin_at_the_k_point_eV": 3.75, "energies_of_other_net_spins_above_it_unrelaxed_eV": {"2 μB": 2.97}}, "top_of_the_host's_phonon_bands_in_r²SCAN": "806 cm⁻¹, from the force constants of a perfect cell of 144 sites. Those lack the long-range field of the longest longitudinal optical waves, which may lie higher, or in a gap. Without that field a gap among the optical bands can also close, and a mode in it then isn't listed.", "local_modes": [{"r²SCAN_wavenumber_cm⁻¹": 1293, "degeneracy": 1, "lies": "60% above the host's phonon bands", "motion": "It mainly stretches O#2–C#1.", "shares_of_its_kinetic_energy": {"C#1": 0.59, "O#2": 0.34, "O#3": 0.06}, "moves_for_a_longest_of_1": {"C#1": "-0.06 -0.96 0.27", "O#2": "-0.08 0.65 0.10", "O#3": "0.11 0.02 -0.24"}, "changes_of_bonds_with_those_moves": {"C#1–O#2": 1.54, "C#1–O#3": 0.41, "C#1–Mg#4": 0.46, "C#1–Zr#5": -0.85, "C#1–Zr#6": 0.66}, "isotopes_in_r²SCAN": [{"change": "¹³C in place of ¹²C at C#1", "wavenumber_cm⁻¹": 1263, "shift_cm⁻¹": -29.7}, {"change": "¹⁸O in place of ¹⁶O at O#2", "wavenumber_cm⁻¹": 1268, "shift_cm⁻¹": -24.4}], "by_method_cm⁻¹": {"r²SCAN": 1293, "HSE06": 1346, "PBEsol": 1254, "RPBE": 1263}, "methods'_range_as_%_of_their_mean": 7.1}, {"r²SCAN_wavenumber_cm⁻¹": 1107, "degeneracy": 1, "lies": "37% above the host's phonon bands", "motion": "It mainly stretches O#3–C#1.", "shares_of_its_kinetic_energy": {"C#1": 0.6, "O#3": 0.34, "O#2": 0.04}, "moves_for_a_longest_of_1": {"C#1": "-0.43 0.29 0.85", "O#2": "0.05 -0.20 -0.11", "O#3": "0.32 -0.11 -0.55"}, "changes_of_bonds_with_those_moves": {"C#1–O#2": -0.71, "C#1–O#3": 1.63, "C#1–Mg#4": 0.2, "C#1–Zr#5": -0.24, "C#1–Zr#6": 0.38}, "isotopes_in_r²SCAN": [{"change": "¹³C in place of ¹²C at C#1", "wavenumber_cm⁻¹": 1081, "shift_cm⁻¹": -25.8}, {"change": "¹⁸O in place of ¹⁶O at O#3", "wavenumber_cm⁻¹": 1086, "shift_cm⁻¹": -20.6}], "by_method_cm⁻¹": {"r²SCAN": 1107, "HSE06": 1189, "PBEsol": 1108, "RPBE": 1068}, "methods'_range_as_%_of_their_mean": 10.8}, {"r²SCAN_wavenumber_cm⁻¹": 827, "degeneracy": 1, "lies": "3% above the host's phonon bands, but so near them that the longest longitudinal optical waves, which the cell lacks, may reach it", "shares_of_its_kinetic_energy": {"O#3": 0.42, "O#2": 0.35, "C#1": 0.2}, "moves_for_a_longest_of_1": {"C#1": "0.18 0.57 -0.53", "O#2": "-0.36 0.46 0.70", "O#3": "0.40 -0.80 -0.44"}, "changes_of_bonds_with_those_moves": {"C#1–O#2": 0.17, "C#1–O#3": 0.18, "C#1–Mg#4": -0.4, "C#1–Zr#5": 0.69, "C#1–Zr#6": -0.65}, "isotopes_in_r²SCAN": [{"change": "¹³C in place of ¹²C at C#1", "wavenumber_cm⁻¹": 820, "shift_cm⁻¹": -7.0}], "by_method_cm⁻¹": {"r²SCAN": 827, "HSE06": 845, "PBEsol": 797, "RPBE": 798}, "methods'_range_as_%_of_their_mean": 5.9}], "light_atoms_in_r²SCAN": [{"atom": "C#1", "neighbours_Å": {"O#2": 1.302, "O#3": 1.336, "Mg#4": 2.342, "Zr#5": 2.431, "Zr#6": 2.653}, "principal_axes": [{"axis": "0.10 0.92 -0.37", "force_constant_eV/Å²": 49.6, "own_wavenumber_cm⁻¹": 1060, "quartiles_cm⁻¹": [830, 1290, 1290]}, {"axis": "0.42 -0.38 -0.82", "force_constant_eV/Å²": 34.7, "own_wavenumber_cm⁻¹": 887, "quartiles_cm⁻¹": [250, 1110, 1110]}, {"axis": "0.90 0.07 0.43", "force_constant_eV/Å²": 12.0, "own_wavenumber_cm⁻¹": 522, "quartiles_cm⁻¹": [470, 550, 580]}]}], "bonds_by_method_Å": {"mean from C#1 to O#2 and O#3": {"r²SCAN": 1.319, "HSE06": 1.308, "PBEsol": 1.325, "RPBE": 1.331}}, "host_crystal": {"primitive_cell_Å": ["5.1534 0.0000 -0.0098", "0.0000 5.2249 0.0000", "-0.8617 0.0000 5.2606"], "supercell_matrices": {"72 sites": [[-1, 1, 1], [-1, -1, 1], [1, 0, 2]]}}, "run_times": ["r²SCAN relaxation, force constants and local modes, in VASP, in the small cell (72 atoms): 3,279 s on 16 vCPUs (AMD EPYC).", "HSE06 relaxation and displacements, in VASP, in the small cell (72 atoms): 5,046 s on 32 vCPUs (AMD EPYC).", "PBEsol relaxation and displacements, in VASP, in the small cell (72 atoms): 453 s on 16 vCPUs (AMD EPYC).", "RPBE relaxation and displacements, in VASP, in the small cell (72 atoms): 542 s on 16 vCPUs (AMD EPYC).", "r²SCAN single point at another spin, in VASP, in the small cell (72 atoms): 228 s on 16 vCPUs (Intel Xeon)."]}